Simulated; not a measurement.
{"formula": "SbSAt", "space_group": "Pnma", "property": "orbital make-up of the electronic states", "method": {"name": "r²SCAN+rVV10, with Löwdin's projections of the states", "program": "our DFT code", "known_error": "In our tests on 61 crystals, our DFT code and VASP agreed within 0.05 eV on a centre and 1 point on a share nine times in ten, but another choice of orbitals often changes a share by 10 to 60% of itself, and typically moves a centre by 0.1 eV, or by 0.3 for an early metal's d and 0.7 for a metal's p."}, "notes": ["Our DFT code projects the states on free atoms' orbitals, made orthogonal by Löwdin's method, and our own script averages over energy, so counts and shares are approximate.", "A shell's centre is the mean energy of the middle 80% of its filled states, over all its element's atoms, and its marks are the means around their 10% and 90% points. Its count includes its share of the bonds, so a formally empty shell has one too.", "Energies are from the valence-band top, and states are counted down to −17 eV. A shell may have gaps between its marks, so its centre is a mean and needn't be a level. Weight in a distant band can pull a mark far out, and the centre too.", "The shares of the highest filled and the lowest empty state are means over any states that are degenerate with them. Those within 0.3 eV can differ, since a flatter band nearby can outweigh that state.", "The rest of the states lies in shells that aren't named, such as most elements' outer s, or in no orbital, as between the atoms.", "These states are calculated without spin–orbit coupling, which would split At 6p and Sb 5p.", "The remaining notes are on the crystal's structure and ground state.", "Nearly all the compounds of At from which the hull is built are copies of like elements' compounds, so a missing competing phase is likelier than usual.", "Spin–orbit coupling, left out unless a result names it, is strong in At. In our r²SCAN tests it raised four astatides' formation energies by 0.2 eV per At atom, lowered KAtF₄'s by as much, and narrowed the astatides' gaps by up to 0.9 eV.", "The gap in r²SCAN+rVV10 is typically 20 to 30% too narrow, by our tests.", "With spin–orbit coupling a gap in r²SCAN+rVV10 is usually too narrow, so it needn't be nearer the real one than the gap without."], "structure": {"cell": {"a": 8.759, "b": 4.141, "c": 10.37}, "sites": [["Sb", "4c", 0.1155, 0.25, 0.1218], ["S", "4c", 0.3482, 0.25, 0.4556], ["At", "4c", 0.0081, 0.25, 0.6699]], "relaxed_in": "r²SCAN+rVV10", "starting_structure": "a guess, made by putting other elements into another crystal's structure, with its cell estimated from like compounds, by learned potentials and a fit to DFT's volumes"}, "values": {"filled_shells": {"Sb 5s": {"electrons_per_atom": 1.9, "centre_eV": -8.14, "lower_mark_eV": -12.4, "upper_mark_eV": -1.4}, "Sb 5p": {"electrons_per_atom": 2.4, "centre_eV": null, "lower_mark_eV": null, "upper_mark_eV": -1.4}, "S 3p": {"electrons_per_atom": 4.5, "centre_eV": -2.77, "lower_mark_eV": -6.2, "upper_mark_eV": -0.7}, "At 6p": {"electrons_per_atom": 5.2, "centre_eV": -1.58, "lower_mark_eV": -3.9, "upper_mark_eV": -0.4}}, "shares_within_0.3_eV_of_the_valence_band_top_percent": {"At 6p": 61, "S 3p": 23, "Sb 5s": 9, "Sb 5p": 5, "the rest": 2}, "shares_within_0.3_eV_of_the_conduction_band_bottom_percent": {"Sb 5p": 63, "At 6p": 17, "S 3p": 6, "Sb 5s": 2, "the rest": 13}, "shares_of_the_highest_filled_state_percent": {"At 6p": 67, "S 3p": 19, "Sb 5s": 8, "Sb 5p": 5, "the rest": 1}, "shares_of_the_lowest_empty_state_percent": {"Sb 5p": 68, "At 6p": 10, "S 3p": 6, "Sb 5s": 2, "the rest": 14}}, "ground_state": {"method": "r²SCAN+rVV10", "program": "our DFT code", "energy_above_hull_meV_per_atom": 0, "magnetic_order": "none"}, "notes_on_the_results": {"notes": ["Part of Sb 5p lies far down, among the s bands, which pull its lower mark down to −10.9 eV, and can pull its centre too, which comes out at −3.89 eV, so neither is given as a value."]}, "run_times": {"this_property": ["Our DFT code, r²SCAN+rVV10 single point with density of states (12 atoms, 54 k-points, 588-point k-mesh for the density of states): 49 s on 16 vCPUs (Intel Xeon)."]}}